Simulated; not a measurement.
{"reaction": "ScBr2I + HI → ScBrI2 + HBr", "what": "Protolysis in the gas: the I of HI takes the place of Br on Sc, and that leaves with its H.", "about": "One reaction of two uncharged molecules in the gas. The first is a precursor for atomic layer or chemical vapour deposition, a fragment of one or the product of its earlier exchanges, and the other a co-reactant, etchant, by-product or radical that it may meet. Such reactions run where doses overlap, and are only analogues of those on a surface. The reaction was listed by rule, so the same pair may react faster in another way, and its molecules may never have been made. Each is taken as a monomer, though some, such as BH3 and many of Al's, dimerise. Formulas show which atoms are joined, and no multiple bonds.", "method": {"program": "PySCF 2.15.1, in Gaussian basis sets with density fitting. Elements beyond Kr have scalar-relativistic core potentials, and lighter ones no relativity.", "search": "The learned potential OrbMol-v2 searched each molecule's shapes, conformers and spins. It sought the path from random guesses with the bonds half made, and by drawing the free molecules together, and followed each saddle down on both sides. Isomers of one complex are taken to interconvert freely.", "structures": "The lowest few forms of each molecule and the lowest path's saddles were relaxed in ωB97X-D3(BJ), in def2-TZVP with def2-SVP on C and H. So were that path's intermediates, and the reactants' complex and the deepest one where the potential binds them by over 34 kJ/mol, in one whole spin. That functional also gave the harmonic vibrations (by finite differences), the dipoles, the Mayer bond orders and the Hirshfeld charges, whose free atoms are spherical, spin-restricted Hartree–Fock ones.", "energies": "Single points on those structures in def2-TZVPD, with no counterpoise correction. ωB97M-V is the main method, and each molecule has the spin that is lowest in it. Open shells are unrestricted, and so is a singlet saddle, pair's complex or molecule with a partly filled d shell, where ωB97X-D3(BJ) finds that lower. Those states were tested for stability only in that functional, from which the others start. The d⁰ molecules of Cr, Ru and Os were tested too, unless a doubt says otherwise, but are taken as open shells only where all four functionals prefer that by 8 kJ/mol or more, since exact exchange favours it. Other singlet molecules are restricted and untested. r²SCAN has no exact exchange, and usually puts barriers too low. Spin–orbit coupling is left out, but for the levels of free O, OH and halogen atoms, which are from separate first-order PBE0 runs in our DFT code.", "CCSD(T)": "On restricted Hartree–Fock orbitals with a frozen core, in def2-TZVPP, plus MP2's change on going to def2-QZVPP. It isn't extrapolated to a complete basis. Transition metals' outer s and p shells, and the d shells of Ga to Br and In to I, are correlated in these valence bases with no counterpoise correction, which overbinds their saddles and complexes (by up to 26 kJ/mol, or 39%, in a few tests in MP2).", "thermal_terms": "Ideal gases at 1 bar, of rigid rotors with unscaled harmonic vibrations, each in one conformer. The entropy of modes under about 100 cm⁻¹ is damped by Grimme's formula. All the methods share these terms.", "rates": "Transition-state theory from the free reactants over each saddle, with Eckart's tunnelling. That is in series with their meeting, as hard spheres 5 Å across, and with the products' parting, by detailed balance with such a meeting (or for a single product, with its falling apart at kT/h). They're forward rates, in the limit of high pressure, with any complex in a steady state. An error of 10 kJ/mol changes one eightfold at 300 °C. The shared entropies' error can be tenfold too, and isn't in the spread."}, "known_errors": ["Against measurements on small molecules, ωB97M-V missed three of our five marks. Its reaction enthalpies are off by 7 kJ/mol on average (8%) in 27 cases with no transition metal, which passed, and by 20 (24%) in 14 with one, which missed. Its 16 rates of abstraction are off threefold on average, which passed. Its 12 other rates are off twentyfold, and their changes between like cases by 106%, which missed. The worst are its only two of transition metals: Ti(NMe2)4 with NH3 is ten million times too slow, for no known reason, and Fe(CO)4 with H2, which changes spin, 20,000 times too fast. Its 20 activation energies are off by 7 kJ/mol (42%), which missed. In that order CCSD(T), which lacks that Ti case, is off by 6%, 16%, elevenfold, eightfold and 21%. Four more cases have no calculated rate. Nearly all the rates are of silanes and germanes, and none is of Mo, W, Ru, Rh or Ir, nor of an exchange between centres, a silylation, an addition to an oxo or a transfer of O.", "In 47 random cases with a rate, most of them small, a separate search from other random starts gave one over ten times higher in 1 (2%), by 300,000 times, and over ten times lower in 2.", "DFT refines only the potential's lowest saddle for a stage, unless that fails. "], "molecules": {"ScBr2I": {"spin": "singlet", "reacting_bonds": ["Sc–Br 2.41 Å, order 1.12"], "charges_e": ["Sc +0.55"], "dipole_D": 0.2, "symmetry_number": 2}, "HI": {"spin": "singlet", "reacting_bonds": ["H–I 1.61 Å, order 0.99"], "dipole_D": 0.51, "symmetry_number": 1}, "ScBrI2": {"spin": "singlet", "reacting_bonds": ["Sc–I 2.60 Å, order 1.19"], "charges_e": ["Sc +0.51"], "dipole_D": 0.19, "symmetry_number": 2}, "HBr": {"spin": "singlet", "reacting_bonds": ["H–Br 1.42 Å, order 0.99"], "dipole_D": 0.95, "symmetry_number": 1}}, "reaction_enthalpy_at_298_K_kJ_mol": {"ωB97M-V": 13.7, "PBE0-D3(BJ)": 10.2, "r²SCAN-D4": 11.9, "CCSD(T)": 11.0, "range": "3.5 kJ/mol, 30% of their mean size", "signs": "agree"}, "of_which_zero_point_kJ_mol": 1.4, "reaction_entropy_at_298_K_J_mol_K": -1.3, "ωB97M-V_reaction_free_energy_at_1_bar_kJ_mol": {"100 °C": 14.2, "200 °C": 14.4, "300 °C": 14.6, "400 °C": 14.8}, "paths": [{"whole_spin": "singlet", "tries": 64, "path": "The lowest found. A lower one may exist.", "stages": [{"no_barrier": "On the potential the free products can fall together into the reactants' complex with no barrier. ωB97X-D3(BJ) single points at 21 places on that approach, from +1 to -85 kJ/mol over those molecules in their lowest spins, show none over 4 kJ/mol, though one between two of them wouldn't show, and that functional and basis tend to bind more than ωB97M-V does."}], "lowest_complexes_found": [{"what": "the reactants' complex", "enthalpy_over_the_free_reactants_at_298_K_kJ_mol": {"ωB97M-V": -55.7, "PW6B95-D3(BJ)": -59.5, "PBE0-D3(BJ)": -60.3, "r²SCAN-D4": -57.2, "range": "4.6 kJ/mol, 8% of their mean size", "signs": "agree"}, "entropy_at_298_K_J_mol_K": -133.6, "parting": ["Sc–Br 2.42 Å, order 1.09", "H–I 1.62 Å, order 0.96"], "forming": ["Sc–I 2.87 Å, order 0.48", "H–Br 4.23 Å, order 0.00"], "charge_on_the_first_reactants_atoms_e": -0.31}]}], "rates": {"no_saddle": "The methods enter only by the reaction's free energy, so their agreement says nothing of the rate's error.", "°C": [100, 200, 300, 400], "log10_rate_constant_cm3_per_molecule_and_s": {"ωB97M-V": [-11.6, -11.1, -10.8, -10.6], "PBE0-D3(BJ)": [-11.1, -10.8, -10.5, -10.4], "r²SCAN-D4": [-11.3, -10.9, -10.7, -10.5], "CCSD(T)": [-11.2, -10.8, -10.6, -10.4], "range": [0.5, 0.3, 0.3, 0.2]}, "ωB97M-V_log10_chance_per_collision": [-1.9, -1.5, -1.3, -1.1], "ωB97M-V_limited_at_300_°C_by": "the products' parting, so this is only a ceiling, and the need to line up can make the real rate far lower"}, "doubts": ["Some of these results are doubtful; see the notes after them."], "notes_on_the_results": {"doubts": ["ScBrI2 didn't converge in PW6B95-D3(BJ)."]}, "run_times": ["search over shapes, conformers and spins, with the learned potential OrbMol-v2, 4 runs (2 to 4 atoms): 7 to 14 s each on 4 vCPUs (AMD EPYC, Intel Xeon).", "ωB97X-D3(BJ) relaxations and vibrations, and single points in four functionals, in PySCF, 2 runs (4 atoms): 143 to 848 s each on 8 vCPUs (AMD EPYC).", "ωB97X-D3(BJ) relaxations and vibrations, and single points in four functionals, in PySCF, 2 runs (2 atoms): 10 to 11 s each on 4 vCPUs (AMD EPYC).", "search for a reaction's path, with the learned potential OrbMol-v2 (6 atoms): 196 s on 16 vCPUs (AMD EPYC).", "ωB97X-D3(BJ) single points along a path, in PySCF (6 atoms): 423 s on 8 vCPUs (AMD EPYC).", "ωB97X-D3(BJ) relaxation of a complex, its vibrations, and single points in four functionals, in PySCF (6 atoms): 712 s on 8 vCPUs (AMD EPYC).", "CCSD(T) in a triple-zeta basis, and MP2 in that and a quadruple-zeta one, in PySCF, 2 runs (4 atoms): 603 to 622 s each on 8 vCPUs (AMD EPYC).", "CCSD(T) in a triple-zeta basis, and MP2 in that and a quadruple-zeta one, in PySCF, 2 runs (2 atoms): 5 to 6 s each on 4 vCPUs (AMD EPYC)."]}